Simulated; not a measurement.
{"step": "Hdmpd* → dmpd* + H*", "abbreviations": {"dmpd": "2,4-dimethylpentadienyl, C7H11", "Hdmpd": "2,4-dimethyl-1,3-pentadiene, C7H12"}, "face": "Ru(10-11)", "method": "r²SCAN+rVV10 single points in two plane-wave PAW programs, our DFT code and VASP 6.6.1 (at 600 eV, mostly on its GW or hard potentials, with real-space projectors and from a rough start in RPBE), on a saddle and the minima on its two sides, as rev-vdW-DF2 made them from a learned potential's path. They share the slab of 56 atoms, the k-mesh and the smearing. Both values are without spin, so that they can be compared. rev-vdW-DF2 found no moment at the saddle, though r²SCAN may have a lower, magnetic state. The minima needn't be the lowest states of the reactants and products, and a star marks what is adsorbed. This tests the programs, and says nothing of the functional's own error.", "bonded": {"before": "C to 2 Ru; C to 1 Ru (×4); H to 1 Ru", "top": "C to 2 Ru; C to 1 Ru (×4); H to 1 Ru", "after": "C to 2 Ru; C to 1 Ru (×4); H to 2 Ru"}, "top_above_the_minimum_before_it_eV": {"our DFT code": 0.009, "VASP": 0.009, "difference": "0.000 eV, of values near zero"}, "top_above_the_minimum_after_it_eV": {"our DFT code": 0.482, "VASP": 0.483, "difference": "0.001 eV, 0.2% of their mean size"}, "run_times": ["r²SCAN+rVV10 single point on a slab in our DFT code, with a search for lower electronic states, 3 runs (75 atoms): 133 to 203 s each on 16 vCPUs (AMD EPYC)."]}